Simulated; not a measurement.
{"series": "Defects on a site of In in crystalline InGaZnO4 with Ga and Zn ordered, at the charge 0", "what_changes": "the guest", "about": "These values are gathered from the members' own records, and the series may have further members that aren't given here. A pair of members is compared in the methods that have both. The methods disagree on it if two put it in opposite orders, each by more than any stated margin, and it's otherwise too close to tell if one is within that margin. Signs are counted likewise. A percentage is null where the mean size is within the margin. Agreement between methods doesn't show that they're right.", "quantities": [{"quantity": "the relaxation volume, in Å³", "methods_and_checks": ["Plane-wave PAW DFT, from supercells' stresses, with each method on its own lattice. Against measurements, and as a share of their mean size, HSE06 missed the volumes of 12 dopants in Si, Ge, GaAs and diamond by 20% on average, the pressure shifts of 16 levels in Si, Ge, GaAs and InP by 19%, and the traceless dipoles of 6 defects in Si and diamond by 26%, with every clear sign right. Most of those levels' shifts are largely the band's own. No other host was checked, and so no oxide or nitride."], "members": [{"member": "Ga on a site of In", "HSE06": -6.8, "DD-r²SCAN": -7.0, "r²SCAN": -7.2}, {"member": "Zn on a site of In", "HSE06": -4.6, "DD-r²SCAN": -4.8, "r²SCAN": -5.7, "HSEsol": -5.0}, {"member": "a vacancy of In", "note": "The search had doubts of its own about this state, such as a rearranged host or a poor fit to a point charge.", "HSE06": 8.1, "DD-r²SCAN": 6.3, "r²SCAN": 4.7, "HSEsol": 6.1}], "agreement": {"margin": 0.7, "all methods": {"on_each_member's_sign": {"agree": 3, "disagree": 0}, "on_each_pair's_order": {"agree": 3, "disagree": 0}}, "DD-r²SCAN against HSE06": {"on_each_member's_sign": {"agree": 3, "disagree": 0}, "on_each_pair's_order": {"agree": 3, "disagree": 0}, "mean_difference": -0.733, "mean_absolute_difference_as_percent_of_the_mean_size": 11.3, "mean_absolute_difference_in_changes_between_members_as_percent_of_their_mean_size": 10.7}, "r²SCAN against HSE06": {"on_each_member's_sign": {"agree": 3, "disagree": 0}, "on_each_pair's_order": {"agree": 3, "disagree": 0}, "mean_difference": -1.63, "mean_absolute_difference_as_percent_of_the_mean_size": 25.1, "mean_absolute_difference_in_changes_between_members_as_percent_of_their_mean_size": 20.1}, "HSEsol against HSE06": {"on_each_member's_sign": {"agree": 2, "disagree": 0}, "on_each_pair's_order": {"agree": 1, "disagree": 0}, "mean_difference": -1.2, "mean_absolute_difference_as_percent_of_the_mean_size": 18.9, "mean_absolute_difference_in_changes_between_members_as_percent_of_their_mean_size": 12.6}}}]}